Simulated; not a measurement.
{"material": "C2/m TaSb₂(10-1) on P-3m1 ZrS₂(0001)", "family": "metals on semiconductors and insulators", "design": {"substrate": "ZrS2", "film": "TaSb2", "fit": 1}, "method": "One abrupt interface between two stoichiometric slabs in vacuum, at 0 K, with the film strained to the substrate. Indices are on the axes of each space group's standard setting. Each crystal was relaxed beforehand in r²SCAN+rVV10 in VASP. The learned potential PET-MAD ranked its faces and endings, and with D3 chose the arrangement, and but for magnetic metals and some other magnets set the film's thinning and inner displacements and each slab's far face, which DFT holds as they are. r²SCAN+rVV10 in our DFT code (PAW, 480 eV, dipole correction) relaxed up to 6 Å on each side of the interface, and the same atoms of each slab alone, for up to three pairs of endings. The values are those of the pair with the highest work of separation less the cost of its two cuts, which is the potential's less what the bare slabs gain in DFT. Band edges are those of the unstrained bulk crystals in HSE06, plus any spin–orbit shift from r²SCAN in VASP, lined up by the atoms' potentials in each slab's middle, and followed to the interface along any field there.", "check_against_measurements": {"summary": "The barriers were compared with published measurements on 249 pairs, whatever face was measured and with a pair's two barriers related by its measured gap, and were 0.45 eV off for electrons and 0.53 for holes (root mean square), with the largest misses on wide gaps. Their differences between two substrates under one metal beat predicting none, though for electrons only narrowly without the gaps of over 5 eV, but those between two metals on one substrate didn't: they were 0.44 eV off against 0.38, though 70% of those measured at 0.2 eV or more had the right sign. The works were compared with those of 62 pairs, mostly from liquid drops on ceramics or glass and then raised by 28% (the median by which the solid metals' calculated surface energies exceed their liquids' measured surface tensions), and were 0.76 J/m² too high on average, most of all on nitrides, SiC and diamond, and their differences were worse than predicting none (1.04 against 0.54 J/m²). The dipole is unchecked. Where two metals' barriers were calculated to differ by 0.65 eV or more, the measured difference was typically a third of that, so a ranking of metals is the calculation's, and may not hold in real contacts. The 25 electron barriers that were calculated at 0.6 eV or less, with 1.5 eV or more for holes, were 0.5 eV too low on average. About a fifth of the library was added after this comparison: most of its magnets, ordered alloys and semimetals, every crystal of over 24 atoms, and those with Pr, Nd or a noble gas. Eleven electron barriers with those metals, seven of them Cr's, were then 0.77 eV off, or 0.43 without Cr on BN, which was 2.2 eV too low. Three more were stopped unfinished.", "properties": {"electron barrier": {"bar": "missed, with an error in a change of substrate of 0.63 eV, against a bar of 0.40 and 1.31 for predicting no change", "least_change_taken_as_resolved": "0.65 eV"}, "hole barrier": {"bar": "missed, with an error in a change of substrate of 0.80 eV, against a bar of 0.40 and 1.71 for predicting no change", "least_change_taken_as_resolved": "0.8 eV"}}, "failed": {"a barrier's change between two metals on one substrate": "an error of 0.44 eV, against a bar of 0.40 and 0.38 for predicting no change", "work of separation": "an error in a change of 1.04 J/m², against a bar of 0.45 and 0.54 for predicting no change"}}, "known_limit": "Against measurements of liquid metals on crystals with a gap, this method's works of separation did worse than predicting no change. They are those of ideal, clean faces, and can be many times the measured ones, above all on diamond, SiC and nitrides.", "warnings": ["Nothing tests how far the two crystals would react in time, or whether this interface could be grown. Other faces, endings or oxygen contents can give very different values."], "caution": "Some of these results are doubtful; see the notes after them.", "substrate": {"formula": "ZrS2", "space_group": "P-3m1", "lattice_lengths_A": [3.678, 3.678, 5.856], "face": "(0001)", "cells_in_the_ending": 1, "outer_planes_before_relaxing": "S, Zr at 1.4 Å, S at 2.9 Å", "on_the_relaxed_bare_face": "each element's outermost atom lies at a depth of 0.0 Å for S and 1.4 Å for Zr", "hse06_gap_eV": 1.67, "r2scan_rvv10_gap_without_spin_orbit_coupling_eV": 1.17, "spin_orbit_coupling_included": true, "bare_ionisation_energy_eV": 6.84, "bare_electron_affinity_eV": 5.17}, "film": {"formula": "TaSb2", "space_group": "C2/m", "lattice_lengths_A": [10.245, 3.672, 8.328], "face": "(10-1)", "cells_in_the_ending": 1, "outer_planes_before_relaxing": "Sb, Sb at 0.7 Å, Ta at 1.3 Å, Ta at 1.9 Å", "on_the_relaxed_bare_face": "each element's outermost atom lies at a depth of 0.0 Å for Sb and 1.3 Å for Ta", "note": "The lattice lengths are the unstrained crystal's, and the bare levels the strained film's.", "bare_work_function_eV": 4.87}, "fit": "2 cells of TaSb₂(10-1) on 6 of ZrS₂(0001), with [010] along [11-20], in 70.3 Å² and 108 atoms; the film is strained by +2.0% and +0.2% in the plane and −0.3% along its normal", "values": {"electron_barrier_eV": 0.29, "hole_barrier_eV": 1.38, "work_of_separation_J_per_m2": 0.28, "shortest_distance_across_A": 3.06, "interface_dipole_eV": -0.58}, "standard_errors": {}, "definitions": {"electron_barrier_eV": "The substrate's conduction edge less the Fermi level.", "hole_barrier_eV": "The Fermi level less the substrate's valence edge.", "work_of_separation_J_per_m2": "The energy to part the interface into two relaxed slabs, with the film still strained.", "shortest_distance_across_A": "The shortest distance between an atom of the substrate and one of the film.", "interface_dipole_eV": "How far joining raises the film's levels against the substrate's, from where a common vacuum level puts them."}, "search": ["the learned potential PET-MAD, with D3's dispersion, relaxed 32 placings, and has a work of separation of 0.43 J/m² for this one", "ZrS₂ ends, before relaxing and in one cell of its face, in S, Zr at 1.4 Å, S at 2.9 Å", "TaSb₂ ends, before relaxing and in one cell of its face, in Sb, Sb at 0.7 Å, Ta at 1.3 Å, Ta at 1.9 Å"], "other_endings": [], "bonding": "shortest distance across 3.06 Å (Sb–S, the film's atom first); contacts within 1.17 times their covalent radii and 0.7 Å of both atoms' shortest: none", "structure": {"cell_A": [[3.678, 0.0, 0.0], [0.0, 19.111, 0.0], [0.0, 0.0, 48.0]], "symbols": "S Zr S S Zr S S Zr S S Zr S S Zr S S Zr S S Zr S S Zr S S Zr S S Zr S S Zr S S Zr S S Zr S S Zr S S Zr S S Zr S S Zr S S Zr S S Zr S S Zr S S Zr S S Zr S S Zr S S Zr S Sb Sb Ta Ta Sb Sb Sb Sb Ta Ta Sb Sb Sb Sb Ta Ta Sb Sb Sb Sb Ta Ta Sb Sb Sb Sb Ta Ta Sb Sb Sb Sb Ta Ta Sb Sb", "substrate_atoms": 72, "positions_from_the_learned_potential_A": [[1.84, 1.05, 7.1], [3.67, 19.1, 8.54], [3.68, 2.12, 9.98], [1.84, 1.06, 12.9], [0.0, 0.0, 14.34], [3.68, 2.12, 15.78], [1.84, 1.06, 18.76], [0.0, 0.0, 20.2], [3.68, 2.12, 21.64], [1.84, 1.08, 24.56], [0.0, 0.02, 25.93], [3.68, 2.06, 27.5], [3.68, 4.24, 7.1], [1.84, 3.17, 8.54], [1.84, 5.3, 9.98], [3.68, 4.25, 12.9], [1.84, 3.19, 14.34], [1.84, 5.31, 15.78], [3.68, 4.25, 18.76], [1.84, 3.19, 20.2], [1.84, 5.31, 21.64], [3.68, 4.21, 24.62], [1.84, 3.19, 26.06], [1.84, 5.32, 27.49], [1.84, 7.42, 7.1], [3.67, 6.36, 8.54], [3.68, 8.49, 9.98], [1.84, 7.43, 12.9], [3.68, 6.37, 14.34], [3.68, 8.49, 15.78], [1.84, 7.43, 18.76], [3.68, 6.37, 20.2], [3.68, 8.49, 21.64], [1.84, 7.39, 24.56], [3.67, 6.35, 26.0], [3.67, 8.51, 27.39], [3.68, 10.61, 7.1], [1.84, 9.54, 8.54], [1.84, 11.67, 9.98], [3.68, 10.62, 12.9], [1.84, 9.56, 14.34], [1.84, 11.68, 15.78], [3.68, 10.62, 18.76], [1.84, 9.56, 20.2], [1.84, 11.68, 21.64], [3.67, 10.61, 24.51], [1.83, 9.55, 25.91], [1.83, 11.67, 27.4], [1.84, 13.79, 7.1], [3.67, 12.73, 8.54], [3.68, 14.86, 9.98], [1.84, 13.8, 12.9], [3.68, 12.74, 14.34], [3.68, 14.86, 15.78], [1.84, 13.8, 18.76], [3.68, 12.74, 20.2], [3.68, 14.86, 21.64], [1.84, 13.8, 24.52], [3.67, 12.72, 25.94], [0.0, 14.83, 27.43], [3.68, 16.98, 7.1], [1.84, 15.91, 8.54], [1.84, 18.05, 9.98], [3.68, 16.99, 12.9], [1.84, 15.93, 14.34], [1.84, 18.05, 15.78], [3.68, 16.99, 18.76], [1.84, 15.93, 20.2], [1.84, 18.05, 21.64], [0.0, 16.98, 24.57], [1.84, 15.87, 25.97], [1.84, 18.04, 27.43], [1.71, 6.72, 40.9], [1.71, 2.92, 40.39], [3.55, 4.88, 39.47], [3.55, 7.88, 38.94], [1.71, 0.6, 38.66], [1.71, 6.12, 37.63], [3.55, 3.38, 37.05], [3.55, 8.99, 36.33], [1.71, 1.54, 35.75], [1.71, 4.63, 35.08], [3.55, 6.76, 34.57], [3.55, 2.78, 33.82], [1.71, 0.1, 33.24], [1.72, 5.61, 32.25], [3.55, 7.85, 31.97], [3.54, 1.35, 31.34], [1.71, 3.33, 30.51], [1.71, 9.01, 30.1], [1.71, 16.27, 40.9], [1.71, 12.48, 40.39], [3.55, 14.43, 39.47], [3.55, 17.44, 38.94], [1.71, 10.15, 38.66], [1.71, 15.68, 37.63], [3.55, 12.93, 37.05], [3.55, 18.55, 36.33], [1.71, 11.1, 35.75], [1.71, 14.18, 35.08], [3.55, 16.31, 34.55], [3.55, 12.35, 33.82], [1.71, 9.64, 33.27], [1.71, 15.14, 32.21], [3.55, 17.39, 31.96], [3.55, 10.86, 31.4], [1.72, 12.81, 30.38], [1.71, 18.58, 30.14]], "relaxed_positions_A": [[1.84, 1.05, 7.1], [3.67, 19.1, 8.54], [3.68, 2.12, 9.98], [1.84, 1.06, 12.9], [0.0, 0.0, 14.34], [3.68, 2.12, 15.78], [1.84, 1.06, 18.76], [0.0, 0.0, 20.2], [3.68, 2.12, 21.64], [1.84, 1.06, 24.49], [-0.0, -0.05, 25.86], [3.68, 2.02, 27.43], [3.68, 4.24, 7.1], [1.84, 3.17, 8.54], [1.84, 5.3, 9.98], [3.68, 4.25, 12.9], [1.84, 3.19, 14.34], [1.84, 5.31, 15.78], [3.68, 4.25, 18.76], [1.84, 3.19, 20.2], [1.84, 5.31, 21.64], [3.68, 4.18, 24.58], [1.84, 3.14, 26.02], [1.84, 5.27, 27.45], [1.84, 7.42, 7.1], [3.67, 6.36, 8.54], [3.68, 8.49, 9.98], [1.84, 7.43, 12.9], [3.68, 6.37, 14.34], [3.68, 8.49, 15.78], [1.84, 7.43, 18.76], [3.68, 6.37, 20.2], [3.68, 8.49, 21.64], [1.84, 7.36, 24.52], [3.68, 6.32, 25.98], [3.68, 8.47, 27.37], [3.68, 10.61, 7.1], [1.84, 9.54, 8.54], [1.84, 11.67, 9.98], [3.68, 10.62, 12.9], [1.84, 9.56, 14.34], [1.84, 11.68, 15.78], [3.68, 10.62, 18.76], [1.84, 9.56, 20.2], [1.84, 11.68, 21.64], [3.68, 10.58, 24.49], [1.84, 9.52, 25.9], [1.84, 11.62, 27.38], [1.84, 13.79, 7.1], [3.67, 12.73, 8.54], [3.68, 14.86, 9.98], [1.84, 13.8, 12.9], [3.68, 12.74, 14.34], [3.68, 14.86, 15.78], [1.84, 13.8, 18.76], [3.68, 12.74, 20.2], [3.68, 14.86, 21.64], [1.84, 13.76, 24.52], [3.68, 12.7, 25.96], [0.0, 14.81, 27.45], [3.68, 16.98, 7.1], [1.84, 15.91, 8.54], [1.84, 18.05, 9.98], [3.68, 16.99, 12.9], [1.84, 15.93, 14.34], [1.84, 18.05, 15.78], [3.68, 16.99, 18.76], [1.84, 15.93, 20.2], [1.84, 18.05, 21.64], [0.0, 16.89, 24.52], [1.84, 15.87, 25.98], [1.84, 18.02, 27.33], [1.71, 6.82, 41.13], [1.71, 3.03, 40.62], [3.55, 4.98, 39.7], [3.55, 7.98, 39.17], [1.71, 0.7, 38.89], [1.71, 6.23, 37.86], [3.55, 3.48, 37.28], [3.55, 9.1, 36.57], [1.71, 1.65, 35.99], [1.71, 4.73, 35.31], [3.55, 6.86, 34.79], [3.55, 2.85, 34.06], [1.71, 0.16, 33.46], [1.71, 5.64, 32.46], [3.55, 7.88, 32.15], [3.55, 1.38, 31.58], [1.71, 3.33, 30.73], [1.72, 9.05, 30.3], [1.71, 16.38, 41.13], [1.71, 12.58, 40.62], [3.55, 14.54, 39.7], [3.55, 17.54, 39.17], [1.71, 10.26, 38.89], [1.71, 15.78, 37.86], [3.55, 13.04, 37.28], [3.55, 18.65, 36.57], [1.71, 11.2, 35.99], [1.71, 14.28, 35.3], [3.55, 16.41, 34.78], [3.55, 12.4, 34.06], [1.71, 9.7, 33.46], [1.71, 15.2, 32.44], [3.55, 17.44, 32.16], [3.55, 10.91, 31.58], [1.71, 12.86, 30.71], [1.71, 18.63, 30.33]], "largest_force_eV_per_A": 0.067}, "notes_on_the_results": {"warnings": ["TaSb₂ has few states at its Fermi level, which its faces, strain or doping can therefore move, and it's calculated without spin–orbit coupling."]}, "run_times": ["structure search with the learned potential PET-MAD and D3 (108 atoms): 156 s on 16 vCPUs (AMD EPYC).", "r²SCAN+rVV10 potentials and edges of a bulk crystal in our DFT code (3 atoms): 11 s on 16 vCPUs (Intel Xeon).", "HSE06 band edges of a bulk crystal in our DFT code (3 atoms): 8 s on 16 vCPUs (AMD EPYC).", "r²SCAN+rVV10 relaxation of a slab in our DFT code, 3 runs (36 to 108 atoms): 33 to 352 s each on 16 vCPUs (AMD EPYC).", "r²SCAN+rVV10 single point of a slab in our DFT code, 2 runs (72 to 108 atoms): 69 to 285 s each on 60 vCPUs (AMD EPYC).", "r²SCAN+rVV10 single point of a slab in our DFT code (36 atoms): 63 s on 16 vCPUs (AMD EPYC)."]}